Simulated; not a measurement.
{"formula": "Tl2PdF4", "space_group": "I4/mmm", "property": "magnetic ground state among collinear orders", "method": {"name": "r²SCAN", "program": "dft", "known_error": "On insulators without a U in our tests, it told rightly whether a magnet has a net moment or is an antiferromagnet in 124 of 135, missed measured ordered moments by 0.4 μB on average, and gave an order to 9 of 22 that really have none. Its competing phases and elements may have used any of our builds. Put on one zero, their energies agreed within 0.13 meV per atom in nine of ten, but about one magnetic run in fifty ended in another state."}, "notes": ["The moments are spins alone, and a site's is that within a sphere whose radius is about 0.4 of its atom's shortest bond.", "A label such as F2 counts that element's sites, in the structure's order.", "The values with spin–orbit coupling rest on a further run, with no atom moved and the spins started along c. All the others leave it out."], "caution": "Some of these results are doubtful; see the notes after them.", "structure": {"cell": {"a": 4.296, "c": 13.685}, "sites": [["Tl", "4e", 0, 0, 0.3529], ["Pd", "2a", 0, 0, 0], ["F", "4c", 0, 0.5, 0], ["F", "4e", 0, 0, 0.1578]], "relaxed_in": "r²SCAN", "starting_structure": "a guess, made by putting other elements into another crystal's structure, and relaxing or resizing it with learned potentials"}, "values": {"magnetic_order": "antiferromagnetic", "kind_of_order_is_decided_in_this_method": true, "net_moment_μB_per_formula_unit": 0.0, "site_moments_μB": {"Pd": [1.26, -1.26], "F2": [0.07, -0.07]}, "with_spin_orbit": {"sizes_of_spin_moments_μB": {"Pd": 1.25}}, "without_it_on_the_same_k_points": {"sizes_of_spin_moments_μB": {"Pd": 1.26}}, "list_of_orders": [{"order": "the ground state's order (spins opposed in all of the Pd–Pd pairs at 4.33 Å and half at 7.48 Å)", "energy_meV_per_magnetic_atom": -264}, {"order": "spins opposed in half of the Pd–Pd pairs at 4.33 Å and half at 7.48 Å", "energy_meV_per_magnetic_atom": -137}, {"order": "spins opposed in none of the Pd–Pd pairs at 4.33 Å and all at 7.48 Å", "energy_meV_per_magnetic_atom": 0.0}, {"order": "parallel spins", "energy_meV_per_magnetic_atom": 0}]}, "ground_state": {"method": "r²SCAN", "program": "dft", "energy_above_hull_meV_per_atom": 26}, "notes_on_the_results": {"notes": ["By their coarse meshes of k-points, the list's energies can be several meV off.", "Spins are opposed in all of the Pd–Pd pairs at 4.30 Å and in none at 6.08 Å. The spins form alternating (110) layers, 3.0 Å apart. The pairs that F bridges at over 140° are Pd–F–Pd at 4.30 Å (180°), all opposed.", "This is the lowest state found from five collinear starts. The list's distances and energies, per Pd, are from rougher runs with fewer k-points, on the structure relaxed from parallel spins. With the two compared states relaxed and with the full k-points, this state lies 271 meV per Pd below parallel spins. The list leaves out the state without moments, which lies at +251. In the list, the states at 0.0 and 0 are metals.", "Without a U, the gap in r²SCAN of a compound with moments on an open d shell can be several times too narrow."]}}